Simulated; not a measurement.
{"material": "amorphous Sr₄₀Si₃₈Al₂₂ oxide", "family": "silicate, aluminate and oxynitride glasses", "design": {"Al": 22, "Mg": 0, "Sr": 40, "La": 0, "Y": 0, "Sc": 0, "Ta": 0, "Ti": 0, "nitrogen": 0}, "nominal_atomic_percent": {"Sr": 16.06, "Si": 15.26, "Al": 8.84, "O": 59.84}, "method": "One small cell of this glass, which a learned potential quenched from the melt. r²SCAN in the DFT code relaxed the atoms without spin, in a cell whose volume the potential had set, and HSE06 was run on the result. A gap lies between a cell's highest filled and lowest empty levels at Γ, so tail and defect states count. The formation energy is from the elements' crystals and O₂ and N₂ molecules, with no correction. The quench is many orders of magnitude faster than any real melt's, and the glass has no hydrogen or pores, so a deposited film may be denser or lighter. This composition may crystallise or unmix when it is really melted.", "check_against_measurements": "None of these values has been checked against measurements.", "atoms_in_the_cell": {"Al": 8, "O": 49, "Si": 12, "Sr": 13}, "shows_crystalline_order": false, "formation_energy_ev_per_atom": -3.181, "r2scan_gap_ev": 4.495, "hse06_gap_ev": 5.574, "relaxation": {"converged": true, "steps": 5, "energy_change_ev": -0.074, "largest_force_left_ev_per_angstrom": 0.056}, "structure_from_the_learned_potential": {"cubic_cell_side_angstrom": 10.651, "positions_angstrom": {"Al": [[2.075, 7.281, 10.37], [0.219, 5.557, 8.542], [4.036, 4.985, 0.846], [1.225, 9.21, 1.807], [10.43, 2.98, 6.995], [5.462, 5.941, 3.294], [10.154, 8.746, 7.448], [1.515, 1.832, 9.2]], "O": [[2.993, 9.182, 1.976], [7.111, 6.199, 3.839], [2.531, 0.353, 9.42], [0.539, 4.486, 3.827], [0.79, 7.967, 0.689], [6.596, 1.082, 3.182], [8.97, 5.434, 1.915], [1.415, 5.824, 9.757], [5.38, 6.752, 6.487], [7.265, 5.425, 8.33], [0.679, 8.9, 3.415], [8.076, 7.87, 1.919], [5.125, 10.221, 4.914], [0.597, 9.427, 8.578], [10.524, 2.435, 2.56], [10.151, 7.037, 7.917], [8.956, 1.138, 0.975], [5.749, 2.048, 5.454], [3.913, 1.437, 3.48], [4.422, 4.944, 9.762], [2.913, 8.339, 9.275], [5.283, 8.635, 0.698], [4.647, 7.497, 3.124], [4.017, 4.589, 7.115], [9.592, 4.825, 9.547], [2.858, 2.947, 8.94], [5.401, 2.803, 8.459], [3.397, 6.754, 0.896], [0.043, 8.651, 5.778], [5.468, 4.983, 1.856], [9.43, 7.191, 4.054], [5.797, 1.558, 0.205], [8.767, 9.757, 4.223], [8.698, 3.382, 7.413], [7.724, 9.073, 9.734], [2.804, 9.811, 7.067], [0.701, 2.261, 0.089], [8.641, 9.68, 7.291], [0.871, 0.212, 1.526], [7.59, 3.203, 9.843], [10.509, 2.395, 5.308], [0.572, 4.517, 7.21], [2.916, 3.874, 1.552], [4.657, 5.08, 4.637], [2.792, 6.634, 5.682], [0.411, 1.73, 7.926], [8.538, 3.453, 4.11], [7.112, 0.865, 8.567], [6.091, 9.332, 7.65]], "Si": [[4.163, 8.074, 1.663], [10.495, 1.415, 1.226], [5.325, 1.045, 4.194], [7.427, 9.877, 8.386], [2.19, 9.638, 8.538], [8.397, 6.614, 2.854], [4.108, 3.868, 8.594], [4.136, 5.864, 6.032], [6.472, 2.059, 9.504], [10.136, 3.26, 3.955], [9.99, 8.746, 4.3], [8.268, 4.264, 8.763]], "Sr": [[3.46, 1.181, 1.066], [5.489, 7.337, 9.011], [0.49, 6.177, 5.528], [7.411, 3.126, 1.85], [7.219, 10.08, 1.391], [2.9, 8.983, 4.817], [6.714, 8.45, 5.369], [6.817, 4.392, 5.935], [8.212, 1.157, 5.31], [2.854, 3.504, 3.925], [4.665, 0.627, 7.222], [9.162, 7.291, 10.48], [0.561, 4.549, 1.141]]}}, "structure_relaxed_by_dft": {"cubic_cell_side_angstrom": 10.651, "positions_angstrom": {"Al": [[2.064, 7.288, 10.374], [0.2, 5.575, 8.528], [4.025, 4.984, 0.845], [1.231, 9.191, 1.829], [10.454, 2.982, 6.992], [5.47, 5.929, 3.281], [10.156, 8.76, 7.468], [1.513, 1.819, 9.192]], "O": [[2.999, 9.165, 2.017], [7.114, 6.171, 3.842], [2.553, 0.36, 9.405], [0.527, 4.502, 3.82], [0.784, 7.96, 0.706], [6.618, 1.077, 3.183], [8.978, 5.462, 1.915], [1.388, 5.839, 9.754], [5.346, 6.796, 6.474], [7.232, 5.388, 8.288], [0.67, 8.876, 3.43], [8.041, 7.89, 1.945], [5.131, 10.238, 4.901], [0.616, 9.413, 8.601], [10.566, 2.431, 2.56], [10.105, 7.046, 7.911], [8.971, 1.137, 0.984], [5.787, 2.053, 5.458], [3.948, 1.493, 3.476], [4.421, 4.943, 9.77], [2.934, 8.346, 9.298], [5.269, 8.636, 0.692], [4.671, 7.49, 3.116], [4.018, 4.603, 7.123], [9.569, 4.83, 9.519], [2.817, 2.98, 8.928], [5.367, 2.79, 8.468], [3.382, 6.748, 0.904], [0.036, 8.661, 5.797], [5.467, 4.979, 1.84], [9.401, 7.198, 4.079], [5.785, 1.598, 0.232], [8.761, 9.757, 4.229], [8.709, 3.376, 7.38], [7.723, 9.049, 9.729], [2.825, 9.786, 7.066], [0.718, 2.24, 0.09], [8.651, 9.717, 7.307], [0.882, 0.19, 1.528], [7.582, 3.198, 9.823], [10.536, 2.404, 5.301], [0.57, 4.532, 7.198], [2.903, 3.873, 1.545], [4.682, 5.06, 4.635], [2.776, 6.579, 5.631], [0.406, 1.719, 7.926], [8.551, 3.414, 4.087], [7.067, 0.849, 8.606], [6.112, 9.328, 7.638]], "Si": [[4.166, 8.07, 1.663], [10.51, 1.401, 1.229], [5.351, 1.068, 4.191], [7.434, 9.874, 8.395], [2.209, 9.631, 8.544], [8.388, 6.627, 2.859], [4.09, 3.875, 8.6], [4.14, 5.857, 6.018], [6.445, 2.071, 9.516], [10.156, 3.257, 3.946], [9.982, 8.753, 4.328], [8.257, 4.251, 8.732]], "Sr": [[3.432, 1.224, 1.073], [5.467, 7.36, 9.013], [0.468, 6.185, 5.53], [7.426, 3.114, 1.834], [7.222, 10.091, 1.378], [2.927, 8.971, 4.818], [6.737, 8.465, 5.358], [6.832, 4.354, 5.928], [8.259, 1.149, 5.314], [2.841, 3.521, 3.93], [4.673, 0.615, 7.224], [9.155, 7.282, 10.522], [0.556, 4.541, 1.113]]}}, "run_times": ["a learned potential's quench at 7 K/ps in LAMMPS, 4 melts to a run, 4 runs (398 to 401 atoms): 3,312 to 3,410 s each on 4 vCPUs (AMD EPYC).", "a learned potential's quench of 6 small cells in LAMMPS (82 atoms): 180 s on 4 vCPUs (AMD EPYC).", "r²SCAN relaxation, 6 runs (77 to 82 atoms): 24 to 38 s each on 16 vCPUs (AMD EPYC, Intel Xeon).", "r²SCAN single point, 6 runs (77 to 82 atoms): 7 to 12 s each on 16 vCPUs (AMD EPYC, Intel Xeon).", "HSE06 single point, 6 runs (77 to 82 atoms): 16 to 39 s each on 16 vCPUs (AMD EPYC, Intel Xeon)."]}